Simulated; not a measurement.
{"property": "energy of slip along a plane", "host": "PtGe", "host_structure": "MnP-type", "slip": "slip by [0 0 1] on (0 1 0)", "series": ["The slip by [0 0 1] on (0 1 0) in MnP-type crystals", "Slip in MnP-type PtGe"], "definition": "It's the generalised stacking-fault energy: the excess over the perfect crystal, for each unit of area, as the crystal above a plane slips on that below. Its highest value is the unstable fault energy, and isn't a dislocation's Peierls barrier. On the straight path the atoms and the cell relax only along the normal. Its second half mirrors its first. On the free path they also relax sideways, at right angles to the vector. No atom relaxes along the vector, and the plane keeps its smallest cell, so a lower route may exist. This slip was chosen for its wide gap and short vector, and needn't be one that the crystal uses. Where the plane has unlike gaps between its layers of atoms, the curve is for one of them, which the structure shows.", "method": "r²SCAN, with plane waves and PAW, in a leaning periodic cell of 48 atoms with no vacuum, and one slip plane in its 22 Å. The learned potential PET-MAD mapped 187 shifts, up to 2.1 Å to either side of the straight path. Its lowest route gave the free path's starts. The plane waves faded out smoothly about a cutoff of 570 eV, with Gaussian smearing of 0.2 eV, and energies are taken to zero width. It was relaxed on 6×6×1 k-points, and its energy is on 10×9×2. The DFT code's search for lower electronic states ran on each final structure, on the coarser mesh, and included magnetic ones. PBEsol, RPBE and LDA repeated the highest points as single points on r²SCAN's structures, at 330, 330 and 330 eV. The structures were scaled by 0.996 for PBEsol, 1.016 for RPBE and 0.990 for LDA, which brings the pure host to that functional's own volume. There is no spin–orbit coupling, and no vibration or temperature. Neighbours are listed out to 3.03 Å, or to 1.22 times the nearest one's distance if that is more.", "known_errors": "The energy of slip hasn't been checked against measurements. Cells half as long again moved six curves' tops by 0.3% on average. A search on a wider grid, with about four times the points, found no lower unbroken path for any of 20 curves drawn at random.", "geometry_r2SCAN": {"vector_in_the_printed_cells_ang": [0.0, 6.126, 0.0], "its_length_ang": 6.126, "gap_between_the_atomic_planes_ang": 1.857}, "straight_path": {"highest_energy_mJ_per_m2": {"r2SCAN": 1440, "PBEsol": 1457, "RPBE": 1203, "LDA": 1512}, "agreement": "The methods agree on the sign. They span 309, or 22% of their mean size.", "its_share_of_the_vector": 0.27, "steepest_slope_r2SCAN_GPa": 14.82, "curve_r2SCAN": {"share_of_the_vector": [0.062, 0.125, 0.188, 0.25, 0.27, 0.312, 0.375, 0.438, 0.5], "energy_mJ_per_m2": [282, 829, 1253, 1431, 1440, 1403, 1310, 1238, 1212], "restoring_stress_GPa": [12.95, 13.55, 7.9, 1.49, -0.14, -2.16, -2.15, -1.3, -0.01], "expansion_along_the_normal_ang": [0.05, 0.18, 0.32, 0.39, 0.39, 0.4, 0.44, 0.47, 0.49], "shortest_distance_across_the_plane_ang": ["Pt–Ge 2.45", "Pt–Ge 2.46", "Pt–Ge 2.51", "Ge–Pt 2.57", "Ge–Pt 2.58", "Ge–Ge 2.61", "Ge–Ge 2.52", "Ge–Ge 2.48", "Ge–Ge 2.48"]}, "at_the_highest_point_r2SCAN": {"on_the_coarser_mesh_mJ_per_m2": 1408, "nearest_inequivalent_atoms": [{"element": "Pt", "height_ang": -1.35, "neighbours_ang": "1 Ge at 2.385, 1 Ge at 2.488, 1 Ge at 2.535, 1 Ge at 2.665, 1 Pt at 2.756, 1 Pt at 2.903, 2 Pt at 2.972", "bader_charge_e": -0.59}, {"element": "Ge", "height_ang": -1.17, "neighbours_ang": "1 Pt at 2.488, 1 Pt at 2.503, 1 Pt at 2.581, 1 Pt at 2.649, 1 Pt at 2.684, 1 Ge at 2.701, 1 Ge at 3.013", "bader_charge_e": 0.57}, {"element": "Ge", "height_ang": 1.02, "neighbours_ang": "1 Pt at 2.486, 1 Pt at 2.613, 1 Pt at 2.665, 1 Ge at 2.701, 1 Pt at 2.743", "bader_charge_e": 0.42}, {"element": "Ge", "height_ang": 1.14, "neighbours_ang": "1 Pt at 2.488, 1 Pt at 2.503, 1 Pt at 2.581, 1 Pt at 2.649, 1 Pt at 2.684, 1 Ge at 2.701, 1 Ge at 3.013", "bader_charge_e": 0.57}, {"element": "Pt", "height_ang": 1.17, "neighbours_ang": "1 Ge at 2.472, 1 Ge at 2.486, 1 Ge at 2.581, 2 Ge at 2.651, 3 Pt at 2.972", "bader_charge_e": -0.59}, {"element": "Pt", "height_ang": 1.32, "neighbours_ang": "1 Ge at 2.385, 1 Ge at 2.488, 1 Ge at 2.535, 1 Ge at 2.665, 1 Pt at 2.756, 1 Pt at 2.903, 2 Pt at 2.972", "bader_charge_e": -0.59}], "cell_ang": [[5.773, 0.0, 0.0], [0.0, 6.126, 0.0], [0.0, 1.654, 22.674]], "atoms_ang": ["Pt 2.869 4.248 0.981", "Pt 5.756 4.941 0.990", "Ge 3.965 0.534 0.990", "Ge 1.078 2.529 0.979", "Pt 0.017 1.185 2.830", "Pt 2.904 1.878 2.847", "Ge 4.695 3.596 2.844", "Ge 1.808 5.592 2.840", "Pt 2.869 4.248 4.694", "Pt 5.756 4.941 4.689", "Ge 3.965 0.534 4.701", "Ge 1.078 2.529 4.693", "Pt 0.017 1.185 6.517", "Pt 2.904 1.878 6.543", "Ge 4.695 3.596 6.566", "Ge 1.808 5.592 6.564", "Pt 2.869 4.248 8.418", "Pt 5.756 4.941 8.386", "Ge 3.965 6.659 8.430", "Ge 1.078 2.529 8.403", "Pt 0.017 1.185 10.063", "Pt 2.904 1.878 10.213", "Ge 4.695 3.596 10.359", "Ge 1.808 5.592 10.242", "Pt 2.869 5.902 12.575", "Pt 5.756 6.595 12.724", "Ge 3.965 2.188 12.545", "Ge 1.078 4.183 12.428", "Pt 0.017 2.839 14.402", "Pt 2.904 3.532 14.370", "Ge 4.695 5.250 14.384", "Ge 1.808 1.120 14.358", "Pt 2.869 5.902 16.245", "Pt 5.756 6.595 16.270", "Ge 3.965 2.188 16.223", "Ge 1.078 4.183 16.221", "Pt 0.017 2.839 18.099", "Pt 2.904 3.532 18.093", "Ge 4.695 5.250 18.095", "Ge 1.808 7.246 18.087", "Pt 2.869 5.902 19.941", "Pt 5.756 6.595 19.957", "Ge 3.965 2.188 19.948", "Ge 1.078 4.183 19.944", "Pt 0.017 2.839 21.798", "Pt 2.904 3.532 21.807", "Ge 4.695 5.250 21.808", "Ge 1.808 7.246 21.797"]}}, "free_path": "It leapt 2.8 Å sideways between two points, past a ridge that wasn't calculated, so it gives no barrier.", "perfect_crystal_r2SCAN": {"space_group": "Pnma (62)", "unstrained_cell_to_which_the_indices_refer": {"a_ang": 5.773, "b_ang": 3.714, "c_ang": 6.126, "alpha": 90.0, "beta": 90.0, "gamma": 90.0}, "bulk_modulus_at_fixed_shape_and_sites_GPa": 178, "atoms": [{"element": "Pt", "neighbours_ang": "1 Ge at 2.482, 2 Ge at 2.526, 1 Ge at 2.649, 2 Ge at 2.684, 2 Pt at 2.969, 2 Pt at 3.011", "bader_charge_e": -0.62}, {"element": "Ge", "neighbours_ang": "1 Pt at 2.482, 2 Pt at 2.526, 1 Pt at 2.649, 2 Pt at 2.684", "bader_charge_e": 0.62}]}, "run_times": ["r²SCAN relaxation of the perfect crystal, in the DFT code (8 atoms): 157 s on 8 vCPUs (AMD EPYC).", "a search of paths of slip on the learned potential PET-MAD (32 atoms): 64 s on 16 vCPUs (AMD EPYC).", "r²SCAN single points of the perfect crystal, in the DFT code (48 atoms): 533 s on 8 vCPUs (AMD EPYC 9755).", "r²SCAN relaxations and single points along a slip, in the DFT code, 25 runs (48 atoms): 477 to 3,561 s each on 16 vCPUs (AMD EPYC, AMD EPYC 9755, Intel Xeon).", "PBEsol search for the perfect crystal's volume, in the DFT code (8 atoms): 132 s on 8 vCPUs (Intel Xeon).", "PBEsol single points on r²SCAN's structures, in the DFT code (48 atoms): 275 s on 16 vCPUs (AMD EPYC).", "RPBE search for the perfect crystal's volume, in the DFT code (8 atoms): 168 s on 8 vCPUs (Intel Xeon).", "RPBE single points on r²SCAN's structures, in the DFT code (48 atoms): 593 s on 16 vCPUs (Intel Xeon).", "LDA search for the perfect crystal's volume, in the DFT code (8 atoms): 131 s on 8 vCPUs (Intel Xeon).", "LDA single points on r²SCAN's structures, in the DFT code (48 atoms): 719 s on 16 vCPUs (Intel Xeon)."]}